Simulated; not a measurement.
{"material": "P4₂/nmc HfO₂(101) on P3₁21 BiPO₄(10-10)", "family": "junctions of semiconductors and insulators", "design": {"substrate": "BiPO4", "film": "HfO2 P4_2/nmc", "fit": 1}, "method": "One abrupt interface between two stoichiometric slabs in vacuum, at 0 K, with the film strained to the substrate. Indices are on the axes of each space group's standard setting. Each crystal was relaxed beforehand in r²SCAN+rVV10 in VASP. The learned potential PET-MAD ranked its faces and endings, and with D3 chose the arrangement, and but for magnetic metals and some other magnets set the film's thinning and inner displacements and each slab's far face, which DFT holds as they are. r²SCAN+rVV10 in our DFT code (PAW, 480 eV, dipole correction) relaxed up to 6 Å on each side of the interface, and the same atoms of each slab alone, for up to three pairs of endings. The values are those of the pair with the highest work of separation less the cost of its two cuts, which is the potential's less what the bare slabs gain in DFT. A further search with PET-MAD and D3 then tried BiPO₄(10-10) with further neutral cuts. Its best pair of endings was relaxed in the same way, with its next if that was within 0.5 J/m², unless the potential put them over 1.5 J/m² behind the first search's best. They're ranked against single points of the first search's leading pair on that build, whose relaxed bare film they use where they share it. In that ranking the cuts' costs are from the bare slabs' DFT energies. Any lead of under 0.4 J/m² then counts as a tie, as does one against a further pair that rests on the cost of a slab whose two faces are unlike. Band edges are those of the unstrained bulk crystals in HSE06, plus any spin–orbit shift, lined up by the atoms' potentials in each slab's middle, and followed to the interface along any field there. The spin–orbit shifts of BiPO₄ are HSE06's own, on that build. They're how far the whole zone's edges move, against the mean potential, when the coupling is turned on. The spin–orbit shifts of HfO₂ are from r²SCAN in VASP.", "check_against_measurements": {"summary": "The valence offsets were compared with published measurements on 103 pairs, whatever face was measured, and the conduction offsets on 40, many of them derived from measured gaps. They were 0.91 and 0.93 eV off (root mean square). Half of the valence offsets were within 0.38 eV, but 19 missed by over 1 eV, and the worst by 3.9 eV. Sorted afterwards, those with a face that is said to be made neutral by a partly filled plane, or with a warning of a field, did no better than predicting no change, and those with a gap of over 6 eV were about 1.2 eV off. The work and the dipole are unchecked. About a fifth of the library was added after this comparison: most of its magnets, ordered alloys and semimetals, every crystal of over 24 atoms, and those with Pr, Nd or a noble gas.", "properties": {"valence offset": {"bar": "missed, with a mean error in a change of 0.92 eV, against a bar of 0.35 and 1.76 for predicting no change", "least_change_taken_as_resolved": "0.95 eV"}, "conduction offset": {"bar": "missed, with a mean error in a change of 0.70 eV, against a bar of 0.35 and 1.42 for predicting no change", "least_change_taken_as_resolved": "0.95 eV"}}}, "warnings": ["Nothing tests how far the two crystals would react in time, or whether this interface could be grown. Other faces, endings or oxygen contents can give very different values."], "caution": "Some of these results are doubtful; see the notes after them.", "substrate": {"formula": "BiPO4", "space_group": "P3_121", "lattice_lengths_A": [6.953, 6.953, 6.444], "face": "(10-10)", "cells_in_the_ending": 1, "outer_planes_before_relaxing": "O, O₂ at 0.9 Å, BiP at 1.3 Å, BiO₂ at 1.6 Å", "on_the_relaxed_bare_face": "each element's outermost atom lies at a depth of 0.0 Å for O, 1.1 Å for P and 1.3 Å for Bi", "hse06_gap_eV": 4.91, "r2scan_rvv10_gap_without_spin_orbit_coupling_eV": 4.89, "spin_orbit_coupling_included": true, "bare_ionisation_energy_eV": 8.74, "bare_electron_affinity_eV": 3.83}, "film": {"formula": "HfO2", "space_group": "P4_2/nmc", "lattice_lengths_A": [3.564, 3.564, 5.152], "face": "(101)", "cells_in_the_ending": 1, "outer_planes_before_relaxing": "O₂, Hf₂ at 0.9 Å, O₂ at 1.6 Å, O₂ at 3.1 Å", "on_the_relaxed_bare_face": "each element's outermost atom lies at a depth of 0.0 Å for O and 0.8 Å for Hf", "note": "The lattice lengths are the unstrained crystal's, and the bare levels the strained film's.", "hse06_gap_eV": 6.3, "r2scan_rvv10_gap_without_spin_orbit_coupling_eV": 5.15, "spin_orbit_coupling_included": true, "bare_ionisation_energy_eV": 8.5, "bare_electron_affinity_eV": 2.2}, "fit": "2 cells of HfO₂(101) on 1 of BiPO₄(10-10), with [10-1] along [0001], in 44.8 Å² and 138 atoms; the film is strained by +2.9% and −2.5% in the plane and +0.2% along its normal", "values": {"valence_offset_eV": -0.29, "conduction_offset_eV": 1.11, "work_of_separation_J_per_m2": 1.52, "shortest_distance_across_A": 2.06, "interface_dipole_eV": -0.53, "alignment": "straddling (type I), with the lower conduction edge in BiPO₄ and the higher valence edge in BiPO₄"}, "standard_errors": {"work_of_separation_J_per_m2": 0.14, "valence_offset_eV": 0.31, "conduction_offset_eV": 0.31, "interface_dipole_eV": 0.28, "shortest_distance_across_A": 0.02}, "definitions": {"valence_offset_eV": "The film's valence edge less the substrate's.", "conduction_offset_eV": "The film's conduction edge less the substrate's.", "work_of_separation_J_per_m2": "The energy to part the interface into two relaxed slabs, with the film still strained.", "shortest_distance_across_A": "The shortest distance between an atom of the substrate and one of the film.", "interface_dipole_eV": "How far joining raises the film's levels against the substrate's, from where a common vacuum level puts them.", "standard_errors": "Rough allowances for tied endings, a field in a slab, charge in r²SCAN's bands or a semimetal's gap on the k-mesh. They aren't statistical, and leave out the method's own error."}, "search": ["the learned potential PET-MAD, with D3's dispersion, relaxed 32 placings in its first search and 32 more in its further one, and has a work of separation of 1.53 J/m² for the reported placing", "BiPO₄ ends, before relaxing and in one cell of its face, in O, O₂ at 0.9 Å, BiP at 1.3 Å, BiO₂ at 1.6 Å", "HfO₂ ends, before relaxing and in one cell of its face, in O₂, Hf₂ at 0.9 Å, O₂ at 1.6 Å, O₂ at 3.1 Å"], "other_endings": ["in the same DFT with BiPO₄ ending in O₂, BiP at 0.9 Å, O₂ at 1.8 Å, O at 2.4 Å, which ranks 0.28 J/m² behind: valence offset +0.33 eV, conduction offset +1.72 eV, dipole +0.03 eV and work of separation 1.23 J/m², with a bare ionisation energy of 8.80 eV for BiPO₄ and Hf–O nearest across (its joined cell's furthest atom, of O, moved 0.39 Å)", "in the same functional, on the earlier build, with BiPO₄ ending in O, BiO at 0.8 Å, PO at 1.3 Å, O at 2.4 Å (the cut goes through a plane of Bi₂PO₂, and leaves it partly filled, with BiPO), which ranks 0.82 J/m² behind: valence offset +1.24 eV, conduction offset +2.63 eV, dipole +0.82 eV and work of separation 0.93 J/m², with a bare ionisation energy of 8.94 eV for BiPO₄ and O–Bi nearest across (its joined cell's furthest atom, of O, moved 1.42 Å; less sure, for a rearranged joined cell and a rearranged bare slab)"], "bonding": "shortest distance across 2.06 Å (Hf–O, the film's atom first); contacts within 1.17 times their covalent radii and 0.7 Å of both atoms' shortest: Hf–O 4.5 per nm² at 2.06–2.17 Å, O–Bi 4.5 per nm² at 2.30–2.44 Å", "structure": {"cell_A": [[6.444, 0.0, 0.0], [0.0, 6.953, 0.0], [0.0, 0.0, 51.2]], "symbols": "O O Bi P O O O O O P Bi O O Bi P O O O O O Bi P O O O O O P Bi O O Bi P O O O O O Bi P O O O O O P Bi O O Bi P O O O O O Hf Hf O O O O Hf Hf O O O O Hf Hf O O O O Hf Hf O O O O Hf Hf O O O O Hf Hf O O O O Hf Hf O O O O Hf Hf O O O O Hf Hf O O O O Hf Hf O O O O Hf Hf O O O O Hf Hf O O O O Hf Hf O O O O Hf Hf O O", "substrate_atoms": 54, "positions_from_the_learned_potential_A": [[3.15, 1.3, 6.85], [1.13, 6.58, 6.81], [5.6, 0.29, 7.79], [2.22, 0.39, 7.59], [3.14, 6.4, 8.44], [1.21, 1.18, 8.6], [5.69, 5.44, 9.0], [5.34, 1.28, 9.86], [0.85, 3.74, 9.97], [0.02, 5.0, 10.27], [3.18, 5.16, 10.43], [3.28, 2.58, 10.56], [1.04, 6.07, 10.71], [1.15, 1.67, 10.77], [4.3, 1.51, 10.98], [3.45, 0.26, 11.27], [5.4, 4.77, 11.34], [5.14, 1.91, 12.2], [2.99, 4.77, 12.67], [1.12, 3.03, 12.87], [5.37, 3.62, 13.62], [2.15, 3.9, 13.62], [3.18, 3.03, 14.37], [1.31, 4.77, 14.57], [5.6, 1.91, 15.04], [5.32, 4.79, 15.87], [0.84, 0.27, 15.99], [0.0, 1.53, 16.26], [3.22, 1.67, 16.5], [3.27, 6.09, 16.62], [1.03, 2.61, 16.64], [1.07, 5.14, 16.75], [4.3, 5.0, 16.99], [3.45, 3.75, 17.27], [5.42, 1.31, 17.39], [5.14, 5.39, 18.22], [2.99, 1.29, 18.69], [1.12, 6.51, 18.89], [5.37, 0.27, 19.59], [2.11, 0.46, 19.65], [3.1, 6.61, 20.5], [1.15, 1.38, 20.44], [5.81, 6.05, 21.52], [5.2, 2.19, 21.26], [0.99, 4.95, 23.12], [6.43, 6.09, 22.9], [3.17, 5.92, 22.95], [3.52, 3.99, 21.93], [0.79, 0.43, 23.22], [0.93, 2.47, 22.47], [4.18, 2.66, 22.3], [3.05, 1.65, 22.51], [5.26, 5.99, 23.89], [5.02, 2.76, 23.61], [2.95, 6.11, 44.39], [5.7, 4.37, 44.32], [1.88, 4.37, 43.46], [4.9, 6.11, 43.61], [0.83, 6.11, 42.98], [3.68, 4.37, 42.61], [5.19, 6.11, 41.53], [1.53, 4.37, 41.28], [3.96, 4.38, 40.58], [0.61, 6.11, 40.7], [3.05, 6.11, 40.04], [5.84, 4.37, 39.75], [0.92, 6.11, 38.61], [3.67, 4.38, 38.3], [6.07, 4.37, 37.69], [2.78, 6.11, 37.73], [5.18, 6.11, 37.13], [1.49, 4.38, 36.81], [3.01, 6.11, 35.67], [5.76, 4.38, 35.36], [1.72, 4.37, 34.75], [4.87, 6.11, 34.79], [0.82, 6.11, 34.19], [3.57, 4.38, 33.87], [5.09, 6.11, 32.73], [1.4, 4.38, 32.42], [3.8, 4.37, 31.81], [0.51, 6.11, 31.85], [2.91, 6.11, 31.25], [5.66, 4.38, 30.93], [0.72, 6.12, 29.79], [3.52, 4.43, 29.47], [5.9, 4.35, 28.88], [2.56, 6.11, 28.93], [5.24, 6.13, 28.11], [1.31, 4.28, 28.0], [2.93, 6.0, 26.96], [5.59, 4.18, 26.38], [1.57, 4.37, 25.95], [4.79, 6.14, 26.01], [0.65, 6.13, 25.66], [3.3, 4.63, 24.87], [2.95, 2.64, 44.39], [5.7, 0.9, 44.32], [1.88, 0.9, 43.46], [4.9, 2.63, 43.61], [0.83, 2.64, 42.98], [3.68, 0.9, 42.61], [5.19, 2.63, 41.53], [1.53, 0.9, 41.28], [3.96, 0.9, 40.58], [0.61, 2.63, 40.7], [3.05, 2.64, 40.04], [5.84, 0.89, 39.75], [0.92, 2.63, 38.61], [3.67, 0.9, 38.3], [6.07, 0.9, 37.69], [2.78, 2.64, 37.73], [5.18, 2.63, 37.13], [1.49, 0.9, 36.81], [3.01, 2.63, 35.67], [5.76, 0.9, 35.36], [1.72, 0.9, 34.75], [4.87, 2.64, 34.79], [0.82, 2.63, 34.19], [3.57, 0.9, 33.87], [5.09, 2.63, 32.73], [1.4, 0.9, 32.42], [3.8, 0.9, 31.81], [0.51, 2.64, 31.85], [2.91, 2.63, 31.25], [5.66, 0.9, 30.93], [0.78, 2.61, 29.81], [3.52, 0.84, 29.46], [5.94, 0.94, 28.87], [2.69, 2.64, 28.88], [4.93, 2.64, 28.51], [1.37, 0.97, 27.97], [2.91, 2.7, 26.78], [5.64, 1.12, 26.43], [1.6, 0.92, 25.94], [4.59, 2.61, 25.62], [1.06, 2.63, 24.93], [3.44, 0.7, 25.08]], "relaxed_positions_A": [[3.15, 1.3, 6.85], [1.13, 6.58, 6.81], [5.6, 0.29, 7.79], [2.22, 0.39, 7.59], [3.14, 6.4, 8.44], [1.21, 1.18, 8.6], [5.69, 5.44, 9.0], [5.34, 1.28, 9.86], [0.85, 3.74, 9.97], [0.02, 5.0, 10.27], [3.18, 5.16, 10.43], [3.28, 2.58, 10.56], [1.04, 6.07, 10.71], [1.15, 1.67, 10.77], [4.3, 1.51, 10.98], [3.45, 0.26, 11.27], [5.4, 4.77, 11.34], [5.14, 1.91, 12.2], [2.99, 4.77, 12.67], [1.12, 3.03, 12.87], [5.37, 3.62, 13.62], [2.15, 3.9, 13.62], [3.18, 3.03, 14.37], [1.31, 4.77, 14.57], [5.6, 1.91, 15.04], [5.32, 4.79, 15.87], [0.84, 0.27, 15.99], [0.0, 1.53, 16.26], [3.22, 1.67, 16.5], [3.27, 6.09, 16.62], [1.03, 2.61, 16.64], [1.07, 5.14, 16.75], [4.3, 5.0, 16.99], [3.45, 3.75, 17.27], [5.42, 1.31, 17.39], [5.14, 5.39, 18.22], [2.99, 1.29, 18.69], [1.12, 6.51, 18.89], [5.37, 0.27, 19.6], [2.11, 0.46, 19.65], [3.1, 6.61, 20.5], [1.15, 1.38, 20.44], [5.82, 6.04, 21.52], [5.19, 2.18, 21.26], [0.98, 4.95, 23.14], [6.43, 6.1, 22.9], [3.16, 5.91, 22.96], [3.52, 4.0, 21.93], [0.78, 0.42, 23.22], [0.93, 2.48, 22.48], [4.17, 2.66, 22.29], [3.04, 1.66, 22.52], [5.25, 5.99, 23.89], [5.01, 2.77, 23.61], [2.94, 6.11, 44.39], [5.68, 4.37, 44.32], [1.87, 4.37, 43.47], [4.88, 6.11, 43.61], [0.82, 6.11, 42.98], [3.66, 4.37, 42.61], [5.17, 6.11, 41.53], [1.51, 4.37, 41.28], [3.94, 4.37, 40.58], [0.59, 6.11, 40.7], [3.03, 6.11, 40.04], [5.82, 4.37, 39.75], [0.9, 6.11, 38.61], [3.65, 4.37, 38.3], [6.06, 4.37, 37.69], [2.76, 6.11, 37.73], [5.16, 6.11, 37.13], [1.47, 4.37, 36.81], [2.99, 6.11, 35.67], [5.74, 4.37, 35.36], [1.7, 4.37, 34.75], [4.85, 6.11, 34.79], [0.8, 6.11, 34.19], [3.56, 4.37, 33.87], [5.08, 6.11, 32.73], [1.38, 4.37, 32.42], [3.78, 4.37, 31.81], [0.49, 6.11, 31.85], [2.89, 6.11, 31.25], [5.64, 4.37, 30.93], [0.7, 6.12, 29.8], [3.52, 4.43, 29.47], [5.88, 4.35, 28.88], [2.54, 6.11, 28.93], [5.23, 6.13, 28.11], [1.29, 4.28, 28.01], [2.93, 5.99, 26.96], [5.59, 4.18, 26.37], [1.56, 4.37, 25.96], [4.79, 6.14, 26.01], [0.64, 6.13, 25.67], [3.29, 4.63, 24.86], [2.94, 2.63, 44.39], [5.68, 0.89, 44.32], [1.87, 0.89, 43.47], [4.88, 2.63, 43.61], [0.82, 2.63, 42.98], [3.66, 0.89, 42.61], [5.17, 2.63, 41.53], [1.51, 0.89, 41.28], [3.94, 0.9, 40.58], [0.59, 2.63, 40.7], [3.03, 2.63, 40.04], [5.82, 0.89, 39.75], [0.9, 2.63, 38.61], [3.65, 0.9, 38.3], [6.06, 0.89, 37.69], [2.76, 2.64, 37.73], [5.16, 2.63, 37.13], [1.47, 0.9, 36.81], [2.99, 2.63, 35.67], [5.74, 0.9, 35.36], [1.7, 0.89, 34.75], [4.85, 2.64, 34.79], [0.8, 2.63, 34.19], [3.56, 0.9, 33.87], [5.08, 2.63, 32.73], [1.38, 0.9, 32.42], [3.78, 0.89, 31.81], [0.49, 2.64, 31.85], [2.89, 2.63, 31.25], [5.64, 0.9, 30.93], [0.77, 2.61, 29.81], [3.52, 0.84, 29.46], [5.92, 0.94, 28.88], [2.68, 2.64, 28.89], [4.92, 2.64, 28.49], [1.36, 0.96, 27.98], [2.89, 2.7, 26.78], [5.65, 1.12, 26.41], [1.59, 0.92, 25.94], [4.56, 2.61, 25.62], [1.07, 2.63, 24.91], [3.43, 0.69, 25.09]], "largest_force_eV_per_A": 0.084}, "notes_on_the_results": {"warnings": ["The joined cell has rearranged, moving an atom of O in BiPO₄ by 1.7 Å, and another search could end elsewhere.", "Another arrangement ties with the reported one, so its values could have come first.", "The comparison with measurements was made on an earlier build than this pair's runs, and wasn't repeated on theirs.", "The comparison with measurements had no search of the whole zone, and took every spin–orbit shift from r²SCAN, so it doesn't test how the edges of BiPO₄ are found here."]}, "run_times": ["structure search with the learned potential PET-MAD and D3 (138 atoms): 542 s on 16 vCPUs (AMD EPYC).", "r²SCAN+rVV10 potentials and edges of a bulk crystal in our DFT code, 2 runs (6 to 18 atoms): 4 to 7 s each on 16 vCPUs (AMD EPYC).", "HSE06 band edges of a bulk crystal in our DFT code, 2 runs (6 to 18 atoms): 7 to 23 s each on 16 vCPUs (AMD EPYC).", "r²SCAN+rVV10 relaxation of a slab in our DFT code, 3 runs (54 to 138 atoms): 33 to 702 s each on 16 vCPUs (AMD EPYC, Intel Xeon).", "r²SCAN+rVV10 single point of a slab in our DFT code, 3 runs (54 to 138 atoms): 26 to 156 s each on 16 vCPUs (AMD EPYC).", "structure search with the learned potential PET-MAD and D3 (138 atoms): 478 s on 16 vCPUs (AMD EPYC).", "r²SCAN+rVV10 single point of a slab in our DFT code, 3 runs (138 atoms): 210 to 379 s each on 16 vCPUs (AMD EPYC, Intel Xeon).", "r²SCAN+rVV10 single point of a slab in our DFT code, 4 runs (54 to 84 atoms): 36 to 100 s each on 8 vCPUs (AMD EPYC, Intel Xeon).", "potentials and band edges of a bulk crystal in our DFT code, in r²SCAN+rVV10, 2 runs (6 to 18 atoms): 6 to 7 s each on 16 vCPUs (AMD EPYC).", "r²SCAN+rVV10 relaxation of a slab in our DFT code, 2 runs (138 atoms): 1,178 to 1,419 s each on 16 vCPUs (Intel Xeon).", "r²SCAN+rVV10 relaxation of a slab in our DFT code, 2 runs (54 atoms): 71 to 72 s each on 8 vCPUs (AMD EPYC, Intel Xeon).", "energies of bare slabs, with their faces cut and relaxed, in the learned potential PET-MAD with D3, 2 runs (54 atoms): 59 to 61 s each on 4 vCPUs (AMD EPYC).", "HSE06 band edges of BiPO₄, at listed points and over the zone, in our DFT code (18 atoms): 28 s on 16 vCPUs (AMD EPYC).", "HSE06 band edges of BiPO₄ over the zone, without and with spin–orbit coupling, each started from r²SCAN, in our DFT code (18 atoms): 442 s on 16 vCPUs (Intel Xeon).", "HSE06 band edges of HfO₂, at listed points and over the zone, in our DFT code (6 atoms): 7 s on 16 vCPUs (AMD EPYC)."]}